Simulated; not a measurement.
{"material": "F-43m GaSb(100) on P-3m1 SnS₂(0001)", "family": "junctions of semiconductors and insulators", "design": {"substrate": "SnS2", "film": "GaSb", "fit": 1}, "method": "One abrupt interface between two stoichiometric slabs in vacuum, at 0 K, with the film strained to the substrate. Indices are on the axes of each space group's standard setting. Each crystal was relaxed beforehand in r²SCAN+rVV10 in VASP. The learned potential PET-MAD ranked its faces and endings, and with D3 chose the arrangement, and but for magnetic metals and some other magnets set the film's thinning and inner displacements and each slab's far face, which DFT holds as they are. r²SCAN+rVV10 in our DFT code (PAW, 480 eV, dipole correction) relaxed up to 6 Å on each side of the interface, and the same atoms of each slab alone, for up to three pairs of endings. The values are those of the pair with the highest work of separation less the cost of its two cuts, which is the potential's less what the bare slabs gain in DFT. Band edges are those of the unstrained bulk crystals in HSE06, plus any spin–orbit shift from r²SCAN in VASP, lined up by the atoms' potentials in each slab's middle, and followed to the interface along any field there.", "check_against_measurements": {"summary": "The valence offsets were compared with published measurements on 103 pairs, whatever face was measured, and the conduction offsets on 40, many of them derived from measured gaps. They were 0.91 and 0.93 eV off (root mean square). Half of the valence offsets were within 0.38 eV, but 19 missed by over 1 eV, and the worst by 3.9 eV. Sorted afterwards, those with a face that is said to be made neutral by a partly filled plane, or with a warning of a field, did no better than predicting no change, and those with a gap of over 6 eV were about 1.2 eV off. The work and the dipole are unchecked. About a fifth of the library was added after this comparison: most of its magnets, ordered alloys and semimetals, every crystal of over 24 atoms, and those with Pr, Nd or a noble gas.", "properties": {"valence offset": {"bar": "missed, with a mean error in a change of 0.92 eV, against a bar of 0.35 and 1.76 for predicting no change", "least_change_taken_as_resolved": "0.95 eV"}, "conduction offset": {"bar": "missed, with a mean error in a change of 0.70 eV, against a bar of 0.35 and 1.42 for predicting no change", "least_change_taken_as_resolved": "0.95 eV"}}}, "known_limit": "Our DFT code often warns that a k-mesh, which is shifted off Γ, lacks the crystal's symmetry. For 107 bulk crystals with that warning, the HSE06 gaps were within 0.1 eV of VASP's. Its effect on the slabs is untested.", "warnings": ["Nothing tests how far the two crystals would react in time, or whether this interface could be grown. Other faces, endings or oxygen contents can give very different values."], "caution": "Some of these results are doubtful; see the notes after them.", "substrate": {"formula": "SnS2", "space_group": "P-3m1", "lattice_lengths_A": [3.664, 3.664, 5.928], "face": "(0001)", "cells_in_the_ending": 1, "outer_planes_before_relaxing": "S, Sn at 1.5 Å, S at 2.9 Å", "on_the_relaxed_bare_face": "each element's outermost atom lies at a depth of 0.0 Å for S and 1.5 Å for Sn", "hse06_gap_eV": 2.28, "r2scan_rvv10_gap_without_spin_orbit_coupling_eV": 1.69, "spin_orbit_coupling_included": true, "bare_ionisation_energy_eV": 7.31, "bare_electron_affinity_eV": 5.03}, "film": {"formula": "GaSb", "space_group": "F-43m", "lattice_lengths_A": [6.11, 6.11, 6.11], "face": "(100)", "cells_in_the_ending": 2, "outer_planes_before_relaxing": "Ga, Sb₂ at 1.5 Å", "on_the_relaxed_bare_face": "each element's outermost atom lies at a depth of 0.0 Å for Ga and 0.1 Å for Sb", "note": "The lattice lengths are the unstrained crystal's, and the bare levels the strained film's.", "hse06_gap_eV": 0.61, "r2scan_rvv10_gap_without_spin_orbit_coupling_eV": 0.49, "spin_orbit_coupling_included": true, "bare_ionisation_energy_eV": 4.41, "bare_electron_affinity_eV": 3.8}, "fit": "6 cells of GaSb(100) on 10 of SnS₂(0001), with [010] along [1-100], in 116.3 Å² and 216 atoms; the film is strained by +3.9% and −0.1% in the plane and −1.7% along its normal", "values": {"valence_offset_eV": 2.24, "conduction_offset_eV": 0.57, "work_of_separation_J_per_m2": 0.29, "shortest_distance_across_A": 2.48, "interface_dipole_eV": -0.66, "alignment": "staggered (type II), with the lower conduction edge in SnS₂ and the higher valence edge in GaSb"}, "standard_errors": {"valence_offset_eV": 0.2, "conduction_offset_eV": 0.2, "interface_dipole_eV": 0.2}, "definitions": {"valence_offset_eV": "The film's valence edge less the substrate's.", "conduction_offset_eV": "The film's conduction edge less the substrate's.", "work_of_separation_J_per_m2": "The energy to part the interface into two relaxed slabs, with the film still strained.", "shortest_distance_across_A": "The shortest distance between an atom of the substrate and one of the film.", "interface_dipole_eV": "How far joining raises the film's levels against the substrate's, from where a common vacuum level puts them.", "standard_errors": "Rough allowances for tied endings, a field in a slab, charge in r²SCAN's bands or a semimetal's gap on the k-mesh. They aren't statistical, and leave out the method's own error."}, "search": ["the learned potential PET-MAD, with D3's dispersion, relaxed 32 placings of 2 pairs of endings, and has a work of separation of 0.42 J/m² for this one", "SnS₂ ends, before relaxing and in one cell of its face, in S, Sn at 1.5 Å, S at 2.9 Å", "GaSb(100) is made neutral by a partly filled outer plane, and ends, before relaxing and in 2 cells of its face, in Ga, Sb₂ at 1.5 Å"], "other_endings": ["in the same DFT with GaSb ending in Sb, Ga₂ at 1.5 Å, which ranks 0.27 J/m² behind: valence offset +1.73 eV, conduction offset +0.06 eV, dipole −0.60 eV and work of separation 0.26 J/m², with a bare ionisation energy of 4.99 eV for GaSb and Sb–S nearest across (its joined cell's furthest atom, of Sb, moved 1.51 Å; less sure, for next to no gap in the joined cell, states deep in a bare slab's gap and a rearranged joined cell)"], "bonding": "shortest distance across 2.48 Å (Ga–S, the film's atom first); contacts within 1.17 times their covalent radii and 0.7 Å of both atoms' shortest: Ga–S 2.6 per nm² at 2.48–2.55 Å", "structure": {"cell_A": [[0.0, 6.346, 0.0], [-18.32, 0.0, 0.0], [0.0, 0.0, 60.48]], "symbols": "S Sn S S Sn S S Sn S S Sn S S Sn S S Sn S S Sn S S Sn S S Sn S S Sn S S Sn S S Sn S S Sn S S Sn S S Sn S S Sn S S Sn S S Sn S S Sn S S Sn S S Sn S S Sn S S Sn S S Sn S S Sn S S Sn S S Sn S S Sn S S Sn S S Sn S S Sn S S Sn S S Sn S S Sn S S Sn S S Sn S S Sn S S Sn S S Sn S S Sn S Ga Sb Sb Ga Ga Sb Sb Ga Ga Sb Sb Ga Ga Sb Sb Ga Ga Sb Sb Ga Ga Sb Sb Ga Ga Sb Sb Ga Ga Sb Sb Ga Ga Sb Sb Ga Ga Sb Sb Ga Ga Sb Sb Ga Ga Sb Sb Ga Ga Sb Sb Ga Ga Sb Sb Ga Ga Sb Sb Ga Ga Sb Sb Ga Ga Sb Sb Ga Ga Sb Sb Ga Ga Sb Sb Ga Ga Sb Sb Ga Ga Sb Sb Ga Ga Sb Sb Ga Ga Sb Sb Ga Ga Sb Sb Ga", "substrate_atoms": 120, "positions_from_the_learned_potential_A": [[-12.82, 1.06, 7.7], [-14.65, 0.0, 9.17], [-14.66, 2.12, 10.63], [-12.82, 1.06, 13.63], [-14.66, -0.0, 15.09], [-14.66, 2.12, 16.56], [-12.82, 1.06, 19.56], [-14.66, -0.0, 21.02], [-14.66, 2.12, 22.48], [-12.81, 1.01, 25.48], [-14.71, 6.33, 26.87], [-14.69, 2.03, 28.4], [-14.65, 4.23, 7.7], [-16.49, 3.18, 9.17], [-16.49, 5.29, 10.63], [-14.66, 4.23, 13.63], [-16.49, 3.17, 15.09], [-16.49, 5.29, 16.56], [-14.66, 4.23, 19.56], [-16.49, 3.17, 21.02], [-16.49, 5.29, 22.48], [-14.64, 4.2, 25.46], [-16.5, 3.17, 26.9], [-16.52, 5.29, 28.38], [-9.16, 1.06, 7.7], [-10.99, 0.0, 9.17], [-10.99, 2.12, 10.63], [-9.16, 1.06, 13.63], [-10.99, -0.0, 15.09], [-10.99, 2.12, 16.56], [-9.16, 1.06, 19.56], [-10.99, -0.0, 21.02], [-10.99, 2.12, 22.48], [-9.16, 1.05, 25.47], [-10.98, 0.07, 26.95], [-10.98, 2.11, 28.46], [-10.99, 4.23, 7.7], [-12.82, 3.18, 9.17], [-12.82, 5.29, 10.63], [-10.99, 4.23, 13.63], [-12.82, 3.17, 15.09], [-12.82, 5.29, 16.56], [-10.99, 4.23, 19.56], [-12.82, 3.17, 21.02], [-12.82, 5.29, 22.48], [-10.99, 4.26, 25.58], [-12.85, 3.1, 26.95], [-12.9, 5.2, 28.47], [-5.49, 1.06, 7.7], [-7.33, 0.0, 9.17], [-7.33, 2.12, 10.63], [-5.5, 1.06, 13.63], [-7.33, -0.0, 15.09], [-7.33, 2.12, 16.56], [-5.5, 1.06, 19.56], [-7.33, -0.0, 21.02], [-7.33, 2.12, 22.48], [-5.52, 1.08, 25.39], [-7.27, 0.02, 26.88], [-7.29, 2.14, 28.41], [-7.33, 4.23, 7.7], [-9.16, 3.18, 9.17], [-9.16, 5.29, 10.63], [-7.33, 4.23, 13.63], [-9.16, 3.17, 15.09], [-9.16, 5.29, 16.56], [-7.33, 4.23, 19.56], [-9.16, 3.17, 21.02], [-9.16, 5.29, 22.48], [-7.35, 4.24, 25.46], [-9.13, 3.13, 26.95], [-9.05, 5.35, 28.47], [-1.83, 1.06, 7.7], [-3.66, 0.0, 9.17], [-3.66, 2.12, 10.63], [-1.83, 1.06, 13.63], [-3.66, -0.0, 15.09], [-3.66, 2.12, 16.56], [-1.83, 1.06, 19.56], [-3.66, -0.0, 21.02], [-3.66, 2.12, 22.48], [-1.82, 1.0, 25.38], [-3.7, 0.02, 26.81], [-3.64, 2.05, 28.33], [-3.66, 4.23, 7.7], [-5.49, 3.18, 9.17], [-5.5, 5.29, 10.63], [-3.66, 4.23, 13.63], [-5.5, 3.17, 15.09], [-5.5, 5.29, 16.56], [-3.66, 4.23, 19.56], [-5.5, 3.17, 21.02], [-5.5, 5.29, 22.48], [-3.65, 4.22, 25.41], [-5.48, 3.18, 26.89], [-5.46, 5.28, 28.36], [-16.49, 1.06, 7.7], [-18.32, 0.0, 9.17], [-0.0, 2.12, 10.63], [-16.49, 1.06, 13.63], [0.0, 0.0, 15.09], [0.0, 2.12, 16.56], [-16.49, 1.06, 19.56], [0.0, 0.0, 21.02], [0.0, 2.12, 22.48], [-16.48, 1.07, 25.39], [-18.28, 0.02, 26.84], [-0.02, 2.12, 28.35], [-18.32, 4.23, 7.7], [-1.83, 3.18, 9.17], [-1.83, 5.29, 10.63], [0.0, 4.23, 13.63], [-1.83, 3.17, 15.09], [-1.83, 5.29, 16.56], [0.0, 4.23, 19.56], [-1.83, 3.17, 21.02], [-1.83, 5.29, 22.48], [-0.0, 4.23, 25.42], [-1.83, 3.1, 26.82], [-1.82, 5.27, 28.34], [-4.89, 2.11, 52.78], [-9.25, 0.32, 52.69], [-6.63, 3.91, 52.69], [-4.89, 5.28, 51.11], [-7.95, 2.11, 51.11], [-9.48, 3.7, 49.56], [-6.41, 0.53, 49.56], [-11.0, 2.11, 48.07], [-7.94, 5.28, 48.07], [-9.47, 0.52, 46.57], [-6.42, 3.7, 46.57], [-11.0, 5.28, 45.07], [-7.94, 2.11, 45.07], [-9.47, 3.7, 43.57], [-6.42, 0.52, 43.57], [-4.89, 2.11, 42.07], [-7.94, 5.28, 42.07], [-9.47, 0.52, 40.56], [-6.42, 3.7, 40.56], [-11.0, 5.28, 39.06], [-7.94, 2.11, 39.06], [-9.47, 3.7, 37.56], [-6.42, 0.52, 37.56], [-4.89, 2.11, 36.06], [-7.94, 5.28, 36.06], [-9.45, 0.52, 34.6], [-6.42, 3.7, 34.57], [-4.92, 5.31, 33.01], [-7.93, 2.09, 33.04], [-9.76, 3.44, 31.61], [-6.3, 0.67, 31.44], [-8.17, 5.29, 30.78], [-17.11, 2.11, 52.78], [-3.14, 0.32, 52.69], [-0.53, 3.91, 52.69], [-17.1, 5.28, 51.11], [-1.84, 2.11, 51.11], [-3.37, 3.7, 49.56], [-0.3, 0.53, 49.56], [-4.89, 2.11, 48.07], [-1.84, 5.28, 48.07], [-3.36, 0.52, 46.57], [-0.31, 3.7, 46.57], [-4.89, 5.28, 45.07], [-1.84, 2.11, 45.07], [-3.36, 3.7, 43.57], [-0.31, 0.52, 43.57], [-17.1, 2.11, 42.07], [-1.84, 5.28, 42.07], [-3.36, 0.52, 40.56], [-0.31, 3.7, 40.56], [-4.89, 5.28, 39.06], [-1.84, 2.11, 39.06], [-3.36, 3.7, 37.56], [-0.31, 0.52, 37.56], [-17.1, 2.11, 36.06], [-1.84, 5.28, 36.06], [-3.37, 0.53, 34.56], [-0.3, 3.7, 34.56], [-17.06, 5.27, 33.02], [-1.84, 2.12, 33.01], [-3.58, 3.53, 31.5], [-0.07, 0.71, 31.52], [-1.82, 5.29, 30.74], [-11.0, 2.11, 52.78], [-15.36, 0.32, 52.69], [-12.74, 3.91, 52.69], [-11.0, 5.28, 51.11], [-14.05, 2.11, 51.11], [-15.58, 3.7, 49.56], [-12.52, 0.53, 49.56], [-17.1, 2.11, 48.07], [-14.05, 5.28, 48.07], [-15.58, 0.52, 46.57], [-12.52, 3.7, 46.57], [-17.1, 5.28, 45.07], [-14.05, 2.11, 45.07], [-15.58, 3.7, 43.57], [-12.52, 0.52, 43.57], [-11.0, 2.11, 42.07], [-14.05, 5.28, 42.07], [-15.58, 0.52, 40.56], [-12.52, 3.7, 40.56], [-17.1, 5.28, 39.06], [-14.05, 2.11, 39.06], [-15.58, 3.7, 37.56], [-12.52, 0.52, 37.56], [-11.0, 2.11, 36.06], [-14.05, 5.28, 36.06], [-15.57, 0.53, 34.57], [-12.54, 3.7, 34.6], [-11.0, 5.29, 33.1], [-14.06, 2.14, 33.04], [-15.69, 3.55, 31.44], [-12.24, 0.8, 31.61], [-13.81, 5.27, 30.78]], "relaxed_positions_A": [[-12.82, 1.06, 7.7], [-14.65, 0.0, 9.17], [-14.66, 2.12, 10.63], [-12.82, 1.06, 13.63], [-14.66, 0.0, 15.09], [-14.66, 2.12, 16.56], [-12.82, 1.06, 19.56], [-14.66, 0.0, 21.02], [-14.66, 2.12, 22.48], [-12.83, 1.05, 25.49], [-14.68, 6.34, 26.91], [-14.67, 2.06, 28.43], [-14.65, 4.23, 7.7], [-16.49, 3.18, 9.17], [-16.49, 5.29, 10.63], [-14.66, 4.23, 13.63], [-16.49, 3.17, 15.09], [-16.49, 5.29, 16.56], [-14.66, 4.23, 19.56], [-16.49, 3.17, 21.02], [-16.49, 5.29, 22.48], [-14.65, 4.21, 25.49], [-16.49, 3.17, 26.94], [-16.52, 5.3, 28.41], [-9.16, 1.06, 7.7], [-10.99, 0.0, 9.17], [-10.99, 2.12, 10.63], [-9.16, 1.06, 13.63], [-10.99, 0.0, 15.09], [-10.99, 2.12, 16.56], [-9.16, 1.06, 19.56], [-10.99, 0.0, 21.02], [-10.99, 2.12, 22.48], [-9.14, 1.08, 25.49], [-10.98, 0.07, 26.96], [-10.97, 2.15, 28.48], [-10.99, 4.23, 7.7], [-12.82, 3.18, 9.17], [-12.82, 5.29, 10.63], [-10.99, 4.23, 13.63], [-12.82, 3.17, 15.09], [-12.82, 5.29, 16.56], [-10.99, 4.23, 19.56], [-12.82, 3.17, 21.02], [-12.82, 5.29, 22.48], [-10.99, 4.24, 25.57], [-12.83, 3.13, 26.98], [-12.89, 5.2, 28.5], [-5.49, 1.06, 7.7], [-7.33, 0.0, 9.17], [-7.33, 2.12, 10.63], [-5.5, 1.06, 13.63], [-7.33, 0.0, 15.09], [-7.33, 2.12, 16.56], [-5.5, 1.06, 19.56], [-7.33, 0.0, 21.02], [-7.33, 2.12, 22.48], [-5.54, 1.1, 25.43], [-7.3, 0.03, 26.94], [-7.3, 2.15, 28.44], [-7.33, 4.23, 7.7], [-9.16, 3.18, 9.17], [-9.16, 5.29, 10.63], [-7.33, 4.23, 13.63], [-9.16, 3.17, 15.09], [-9.16, 5.29, 16.56], [-7.33, 4.23, 19.56], [-9.16, 3.17, 21.02], [-9.16, 5.29, 22.48], [-7.35, 4.25, 25.5], [-9.15, 3.16, 26.99], [-9.07, 5.35, 28.51], [-1.83, 1.06, 7.7], [-3.66, 0.0, 9.17], [-3.66, 2.12, 10.63], [-1.83, 1.06, 13.63], [-3.66, 0.0, 15.09], [-3.66, 2.12, 16.56], [-1.83, 1.06, 19.56], [-3.66, 0.0, 21.02], [-3.66, 2.12, 22.48], [-1.81, 1.02, 25.41], [-3.7, 0.01, 26.84], [-3.64, 2.06, 28.37], [-3.66, 4.23, 7.7], [-5.49, 3.18, 9.17], [-5.5, 5.29, 10.63], [-3.66, 4.23, 13.63], [-5.5, 3.17, 15.09], [-5.5, 5.29, 16.56], [-3.66, 4.23, 19.56], [-5.5, 3.17, 21.02], [-5.5, 5.29, 22.48], [-3.66, 4.21, 25.44], [-5.49, 3.19, 26.94], [-5.47, 5.27, 28.4], [-16.49, 1.06, 7.7], [-18.32, 0.0, 9.17], [-0.0, 2.12, 10.63], [-16.49, 1.06, 13.63], [0.0, 0.0, 15.09], [0.0, 2.12, 16.56], [-16.49, 1.06, 19.56], [0.0, 0.0, 21.02], [0.0, 2.12, 22.48], [-16.48, 1.08, 25.44], [-18.29, 0.02, 26.89], [-0.02, 2.14, 28.38], [-18.32, 4.23, 7.7], [-1.83, 3.18, 9.17], [-1.83, 5.29, 10.63], [0.0, 4.23, 13.63], [-1.83, 3.17, 15.09], [-1.83, 5.29, 16.56], [0.0, 4.23, 19.56], [-1.83, 3.17, 21.02], [-1.83, 5.29, 22.48], [0.0, 4.24, 25.46], [-1.83, 3.12, 26.86], [-1.81, 5.27, 28.37], [-4.89, 2.09, 52.8], [-9.25, 0.3, 52.71], [-6.64, 3.89, 52.71], [-4.89, 5.27, 51.13], [-7.95, 2.1, 51.13], [-9.48, 3.68, 49.58], [-6.41, 0.52, 49.58], [-11.0, 2.1, 48.09], [-7.94, 5.27, 48.09], [-9.47, 0.51, 46.59], [-6.42, 3.68, 46.59], [-11.0, 5.27, 45.09], [-7.94, 2.1, 45.09], [-9.47, 3.68, 43.59], [-6.42, 0.51, 43.59], [-4.89, 2.1, 42.09], [-7.94, 5.27, 42.09], [-9.47, 0.51, 40.58], [-6.42, 3.68, 40.58], [-11.0, 5.27, 39.08], [-7.94, 2.1, 39.08], [-9.47, 3.68, 37.58], [-6.42, 0.51, 37.58], [-4.89, 2.1, 36.08], [-7.94, 5.27, 36.08], [-9.45, 0.5, 34.61], [-6.42, 3.68, 34.59], [-4.92, 5.29, 33.06], [-7.93, 2.07, 33.06], [-9.72, 3.43, 31.6], [-6.24, 0.68, 31.46], [-8.08, 5.26, 30.81], [-17.11, 2.09, 52.8], [-3.15, 0.3, 52.71], [-0.53, 3.89, 52.71], [-17.11, 5.27, 51.13], [-1.84, 2.1, 51.13], [-3.37, 3.68, 49.58], [-0.31, 0.52, 49.58], [-4.89, 2.1, 48.09], [-1.84, 5.27, 48.09], [-3.36, 0.51, 46.59], [-0.31, 3.68, 46.59], [-4.89, 5.27, 45.09], [-1.84, 2.1, 45.09], [-3.36, 3.68, 43.59], [-0.31, 0.51, 43.59], [-17.1, 2.1, 42.09], [-1.84, 5.27, 42.09], [-3.36, 0.51, 40.58], [-0.31, 3.68, 40.58], [-4.89, 5.27, 39.08], [-1.84, 2.1, 39.08], [-3.36, 3.68, 37.58], [-0.31, 0.51, 37.58], [-17.1, 2.1, 36.08], [-1.84, 5.27, 36.08], [-3.37, 0.51, 34.59], [-0.31, 3.68, 34.58], [-17.07, 5.25, 33.07], [-1.84, 2.09, 33.05], [-3.58, 3.51, 31.53], [-0.06, 0.7, 31.55], [-1.81, 5.28, 30.84], [-11.0, 2.09, 52.8], [-15.36, 0.3, 52.71], [-12.74, 3.89, 52.71], [-11.0, 5.27, 51.13], [-14.05, 2.1, 51.13], [-15.58, 3.68, 49.58], [-12.52, 0.52, 49.58], [-17.1, 2.1, 48.09], [-14.05, 5.27, 48.09], [-15.58, 0.51, 46.59], [-12.52, 3.68, 46.59], [-17.1, 5.27, 45.09], [-14.05, 2.1, 45.09], [-15.58, 3.68, 43.59], [-12.52, 0.51, 43.59], [-11.0, 2.1, 42.09], [-14.05, 5.27, 42.09], [-15.58, 0.51, 40.58], [-12.52, 3.68, 40.58], [-17.1, 5.27, 39.08], [-14.05, 2.1, 39.08], [-15.58, 3.68, 37.58], [-12.52, 0.51, 37.58], [-11.0, 2.1, 36.08], [-14.05, 5.27, 36.08], [-15.56, 0.51, 34.59], [-12.54, 3.69, 34.61], [-11.0, 5.27, 33.1], [-14.05, 2.12, 33.07], [-15.73, 3.52, 31.48], [-12.26, 0.78, 31.58], [-13.89, 5.26, 30.85]], "largest_force_eV_per_A": 0.033}, "notes_on_the_results": {"warnings": ["GaSb's bare levels, and so the dipole, are those of its partly filled plane, and may be far from a real surface's. So may the line-up, where the crystals hardly bond.", "In r²SCAN's narrower gaps the two crystals' bands overlap, so charge that passes between them may make the offsets too small.", "Alone, the slab of GaSb has rearranged, moving an atom of Ga by 1.3 Å, much as in the joined cell. Its bare levels are that slab's, and the work is measured against it."]}, "run_times": ["structure search with the learned potential PET-MAD and D3 (216 atoms): 413 s on 16 vCPUs (AMD EPYC).", "r²SCAN+rVV10 potentials and edges of a bulk crystal in our DFT code, 2 runs (2 to 3 atoms): 4 s each on 16 vCPUs (AMD EPYC).", "HSE06 band edges of a bulk crystal in our DFT code, 2 runs (2 to 3 atoms): 7 to 8 s each on 16 vCPUs (AMD EPYC, Intel Xeon).", "r²SCAN+rVV10 relaxation of a slab in our DFT code, 2 runs (216 atoms): 1,004 to 4,128 s each on 60 vCPUs (Intel Xeon).", "r²SCAN+rVV10 single point of a slab in our DFT code, 2 runs (216 atoms): 311 to 387 s each on 60 vCPUs (Intel Xeon).", "r²SCAN+rVV10 relaxation of a slab in our DFT code, 3 runs (96 to 120 atoms): 65 to 1,054 s each on 16 vCPUs (AMD EPYC, Intel Xeon).", "r²SCAN+rVV10 single point of a slab in our DFT code, 3 runs (96 to 120 atoms): 43 to 133 s each on 16 vCPUs (AMD EPYC, Intel Xeon)."]}